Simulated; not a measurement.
{"formula": "Y5Pd2As", "space_group": "I4/mcm", "property": "orbital make-up of the electronic states", "method": {"name": "r²SCAN, with Löwdin's projections of the states", "program": "our DFT code", "known_error": "In our tests on 61 crystals, our DFT code and VASP agreed within 0.05 eV on a centre and 1 point on a share nine times in ten, but another choice of orbitals often changes a share by 10 to 60% of itself, and typically moves a centre by 0.1 eV, or by 0.3 for an early metal's d and 0.7 for a metal's p."}, "notes": ["Our DFT code projects the states on free atoms' orbitals, made orthogonal by Löwdin's method, and our own script averages over energy, so counts and shares are approximate.", "A shell's centre is the mean energy of the middle 80% of its filled states, over all its element's atoms, and its marks are the means around their 10% and 90% points. Its count includes its share of the bonds, so a formally empty shell has one too.", "Energies are from the Fermi level, and states are counted down to −12 eV, or −17 for Y 4d, As 4s and As 4p. A shell may have gaps between its marks, so its centre is a mean and needn't be a level. Weight in a distant band can pull a mark far out, and the centre too.", "Densities of states are of both spins, and are converged to about 5%, except beside narrow peaks and in dips. Those at the Fermi level are averaged over about 0.1 eV, so beside a steep edge they take in its tail.", "The rest of the states lies in shells that aren't named, such as most elements' outer s, or in no orbital, as between the atoms. Most metals' empty p shells aren't projected on, so their neighbours' counts and shares take in part of that weight.", "The d shell of Y is wide enough to take in part of the neighbours' states, so its weight in the filled states and at the Fermi level can be too high."], "values": {"filled_shells": {"Y 4d": {"electrons_per_atom": 2.0, "centre_eV": -1.9, "lower_mark_eV": -4.2, "upper_mark_eV": -0.3}, "Pd 4d": {"electrons_per_atom": 9.2, "centre_eV": -3.67, "lower_mark_eV": -4.3, "upper_mark_eV": -2.9}, "As 4s": {"electrons_per_atom": 1.6, "centre_eV": -11.16, "lower_mark_eV": -11.3, "upper_mark_eV": -10.0}, "As 4p": {"electrons_per_atom": 3.9, "centre_eV": -3.28, "lower_mark_eV": -4.4, "upper_mark_eV": -1.8}}, "states_at_the_fermi_level_per_eV_per_atom": 0.53, "mean_states_per_eV_per_atom_in_ranges_from_the_fermi_level": {"−1.5 to 0 eV": 0.64, "−0.3 to 0 eV": 0.59, "0 to 0.3 eV": 0.76, "0 to 1.5 eV": 1.08}, "shares_at_the_fermi_level_percent": {"Y 4d": 77, "Pd 4d": 5, "As 4p": 1, "As 4s": 1, "the rest": 17}, "states_at_the_fermi_level_per_eV_per_atom_of_its_element": {"Y 4d": 0.65, "Pd 4d": 0.095, "As 4s": 0.022, "As 4p": 0.061}}, "structure": {"cell": {"a": 7.505, "c": 13.96}, "sites": [["Y", "4c", 0, 0, 0], ["Y", "16l", 0.16, 0.66, 0.1471], ["Pd", "8h", 0.3641, 0.8641, 0], ["As", "4a", 0, 0, 0.25]], "relaxed_in": "r²SCAN", "starting_structure": "a guess, made by putting other elements into a known structure and scaling its cell"}, "ground_state": {"method": "r²SCAN", "program": "our DFT code", "energy_above_hull_meV_per_atom": 76, "magnetic_order": "none"}, "notes_on_the_results": {"notes": ["Within 1.5 eV of the Fermi level the density of states, per eV and atom and averaged over about 0.1 eV, is highest (1.53) at +0.85 eV. It stays above half of that from +0.08 to +1.28 eV. Within 1.5 eV of the Fermi level it is lowest (0.19) at the lower end of that range."]}, "run_times": {"this_property": ["Our DFT code, r²SCAN single point with density of states (16 atoms, 6×6×6 k-mesh, 10×10×10 k-mesh for the density of states): 40 s on 16 vCPUs (AMD EPYC)."]}}